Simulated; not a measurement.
{"property": "energy of slip along a plane", "host": "CdTe", "host_structure": "zinc-blende", "slip": "slip by 1/2[1 -1 0] on (1 1 1), in the shuffle set", "condition": "10×10²⁰ free electrons per cm³", "series": ["The slip by 1/2[1 -1 0] on (1 1 1), in the shuffle set in zinc-blende CdTe, by free carriers"], "definition": "It's the generalised stacking-fault energy: the excess over the perfect crystal, for each unit of area, as the crystal above a plane slips on that below. Its highest value is the unstable fault energy, and isn't a dislocation's Peierls barrier. On the straight path the atoms and the cell relax only along the normal. Its second half mirrors its first. On the free path they also relax sideways, at right angles to the vector. No atom relaxes along the vector, and the plane keeps its smallest cell, so a lower route may exist. The carriers have a uniform background of opposite charge in place of dopants, in the neutral crystal's lattice. The smearing weakens their binding, and a deep level can draw only on the carriers of this short cell.", "method": "r²SCAN, with plane waves and PAW, in a leaning periodic cell of 12 atoms with no vacuum, and one slip plane in its 23 Å. The learned potential PET-MAD mapped 187 shifts, up to 1.6 Å to either side of the straight path, in the unstrained neutral crystal. Its lowest route gave the free path's starts. The plane waves faded out smoothly about a cutoff of 390 eV, with Gaussian smearing of 0.1 eV, and energies are taken to zero width. It was relaxed on 8×8×1 (generalised) k-points, and its energy is on 18×18×2 (generalised). The DFT code's search for lower electronic states ran on each final structure, and included magnetic ones. HSE06, PBEsol and LDA repeated the highest points as single points on r²SCAN's structures, at 300, 300 and 300 eV. The structures were scaled by 0.990 for PBEsol and 0.977 for LDA, which brings the pure host to that functional's own volume. HSE06 took the coarser mesh, and its energies add r²SCAN's change from that to the finer one. There is no spin–orbit coupling, and no vibration or temperature. Neighbours are listed out to 3.46 Å, or to 1.22 times the nearest one's distance if that is more.", "known_errors": "The energy of slip hasn't been checked against measurements. Cells half as long again moved six curves' tops by 0.3% on average. A search on a wider grid, with about four times the points, found no lower unbroken path for any of 20 curves drawn at random. The effect of strain or of carriers hasn't been checked against measurements.", "geometry_r2SCAN": {"vector_in_the_printed_cells_ang": [2.318, -4.016, 0.0], "its_length_ang": 4.637, "gap_between_the_atomic_planes_ang": 2.839}, "straight_path": {"highest_energy_mJ_per_m2": {"r2SCAN": 349, "HSE06": 375, "PBEsol": 328, "LDA": 339}, "agreement": "The methods agree on the sign. They span 47, or 14% of their mean size.", "its_share_of_the_vector": 0.5, "steepest_slope_r2SCAN_GPa": 2.53, "curve_r2SCAN": {"share_of_the_vector": [0.062, 0.125, 0.188, 0.25, 0.312, 0.375, 0.438, 0.5], "energy_mJ_per_m2": [8.4, 33.2, 74.6, 132, 202, 273, 328, 349], "restoring_stress_GPa": [0.58, 1.16, 1.74, 2.27, 2.53, 2.28, 1.41, 0.0], "expansion_along_the_normal_ang": [-0.02, -0.02, -0.03, -0.05, -0.07, -0.1, -0.12, -0.12], "shortest_distance_across_the_plane_ang": ["Cd–Te 2.85", "Cd–Te 2.86", "Cd–Te 2.89", "Cd–Te 2.93", "Cd–Te 3.00", "Cd–Te 3.10", "Cd–Te 3.23", "Cd–Te 3.42"]}, "at_the_highest_point_r2SCAN": {"on_the_coarser_mesh_mJ_per_m2": 345, "nearest_inequivalent_atoms": [{"element": "Cd", "height_ang": -5.16, "neighbours_ang": "1 Te at 2.805, 3 Te at 2.854", "bader_charge_e": 0.57}, {"element": "Te", "height_ang": -2.35, "neighbours_ang": "1 Cd at 2.805, 3 Cd at 2.893", "bader_charge_e": -0.62}, {"element": "Cd", "height_ang": -1.25, "neighbours_ang": "3 Te at 2.893, 2 Te at 3.416", "bader_charge_e": 0.59}, {"element": "Te", "height_ang": 1.25, "neighbours_ang": "3 Cd at 2.860, 2 Cd at 3.416", "bader_charge_e": -0.71}, {"element": "Cd", "height_ang": 2.26, "neighbours_ang": "3 Te at 2.860, 1 Te at 2.874", "bader_charge_e": 0.56}, {"element": "Te", "height_ang": 5.13, "neighbours_ang": "3 Cd at 2.830, 1 Cd at 2.874", "bader_charge_e": -0.64}], "cell_ang": [[4.637, 0.0, 0.0], [2.318, 4.016, 0.0], [-1.159, 2.008, 22.599]], "atoms_ang": ["Te 2.318 4.016 1.462", "Cd 2.318 1.339 2.427", "Te 2.318 1.339 5.242", "Cd 4.637 2.677 6.230", "Te 4.637 2.677 9.036", "Cd 2.318 4.016 10.132", "Te 3.478 2.008 12.641", "Cd 1.159 3.346 13.646", "Te 1.159 3.346 16.520", "Cd 3.478 4.685 17.439", "Te 3.478 4.685 20.289", "Cd 3.478 2.008 21.231"]}}, "free_path": {"highest_energy_mJ_per_m2": {"r2SCAN": 225, "HSE06": 275, "PBEsol": 202, "LDA": 198}, "agreement": "The methods agree on the sign. They span 77, or 34% of their mean size.", "its_share_of_the_vector": 0.52, "curve_r2SCAN": {"share_of_the_vector": [0.062, 0.125, 0.188, 0.25, 0.312, 0.375, 0.438, 0.5, 0.52, 0.562, 0.625, 0.688, 0.75, 0.812, 0.875, 0.938], "energy_mJ_per_m2": [8.4, 32.7, 71.9, 123, 173, 208, 223, 225, 225, 223, 208, 173, 123, 71.9, 32.7, 8.4], "restoring_stress_GPa": [0.58, 1.14, 1.62, 1.91, 1.64, 0.88, 0.18, 0.0, 0.0, -0.18, -0.88, -1.64, -1.91, -1.62, -1.14, -0.58], "expansion_along_the_normal_ang": [-0.02, -0.03, -0.04, -0.07, -0.14, -0.25, -0.35, -0.39, -0.38, -0.35, -0.25, -0.14, -0.07, -0.04, -0.03, -0.02], "move_to_the_side_ang": [-0.01, -0.06, -0.14, -0.31, -0.58, -0.87, -1.11, -1.31, -1.23, -1.11, -0.87, -0.58, -0.31, -0.14, -0.06, -0.01], "shortest_distance_across_the_plane_ang": ["Cd–Te 2.85", "Cd–Te 2.86", "Cd–Te 2.88", "Cd–Te 2.93", "Cd–Te 2.98", "Cd–Te 3.07", "Cd–Te 3.23", "Cd–Te 3.46", "Cd–Te 3.37", "Cd–Te 3.23", "Cd–Te 3.07", "Cd–Te 2.98", "Cd–Te 2.93", "Cd–Te 2.88", "Cd–Te 2.86", "Cd–Te 2.85"]}, "at_the_highest_point_r2SCAN": {"on_the_coarser_mesh_mJ_per_m2": 227, "nearest_inequivalent_atoms": [{"element": "Cd", "height_ang": -4.99, "neighbours_ang": "1 Te at 2.786, 3 Te at 2.856", "bader_charge_e": 0.58}, {"element": "Te", "height_ang": -2.2, "neighbours_ang": "1 Cd at 2.786, 1 Cd at 2.883, 2 Cd at 2.897", "bader_charge_e": -0.63}, {"element": "Cd", "height_ang": -1.11, "neighbours_ang": "1 Te at 2.883, 2 Te at 2.897, 1 Te at 3.367, 1 Te at 3.492", "bader_charge_e": 0.61}, {"element": "Te", "height_ang": 1.11, "neighbours_ang": "1 Cd at 2.865, 2 Cd at 2.879, 1 Cd at 3.367, 1 Cd at 3.492", "bader_charge_e": -0.72}, {"element": "Cd", "height_ang": 2.15, "neighbours_ang": "1 Te at 2.865, 2 Te at 2.879, 1 Te at 2.886", "bader_charge_e": 0.56}, {"element": "Te", "height_ang": 5.04, "neighbours_ang": "3 Cd at 2.829, 1 Cd at 2.886", "bader_charge_e": -0.64}], "cell_ang": [[4.637, 0.0, 0.0], [2.318, 4.016, 0.0], [-2.178, 1.312, 22.333]], "atoms_ang": ["Te 2.317 4.015 1.599", "Cd 2.317 1.338 2.566", "Te 2.318 1.338 5.374", "Cd 4.637 2.677 6.367", "Te 4.617 2.665 9.154", "Cd 2.289 3.999 10.249", "Te 2.446 1.305 12.466", "Cd 0.119 2.639 13.511", "Te 0.136 2.648 16.397", "Cd 2.454 3.987 17.310", "Te 2.452 3.986 20.166", "Cd 2.452 1.309 21.102"]}}, "perfect_crystal_r2SCAN": {"space_group": "F-43m (216)", "unstrained_cell_to_which_the_indices_refer": {"a_ang": 6.558, "b_ang": 6.558, "c_ang": 6.558, "alpha": 90.0, "beta": 90.0, "gamma": 90.0}, "bulk_modulus_at_fixed_shape_and_sites_GPa": 40, "unstrained_gap_eV": 1.17, "atoms": [{"element": "Te", "neighbours_ang": "4 Cd at 2.839", "bader_charge_e": -0.64}, {"element": "Cd", "neighbours_ang": "4 Te at 2.839", "bader_charge_e": 0.57}]}, "run_times": ["r²SCAN relaxation of the perfect crystal, in the DFT code (2 atoms): 9 s on 8 vCPUs (AMD EPYC).", "a search of paths of slip on the learned potential PET-MAD (6 atoms): 25 s on 16 vCPUs (AMD EPYC).", "r²SCAN single points of the perfect crystal, in the DFT code (12 atoms): 86 s on 8 vCPUs (AMD EPYC).", "r²SCAN relaxations and single points along a slip, in the DFT code, 4 runs (12 atoms): 256 to 4,629 s each on 16 vCPUs (AMD EPYC 9755, Intel Xeon, Intel Xeon 6975P-C).", "HSE06 single points on r²SCAN's structures, in the DFT code (12 atoms): 543 s on 16 vCPUs (Intel Xeon).", "PBEsol search for the perfect crystal's volume, in the DFT code (2 atoms): 4 s on 8 vCPUs (AMD EPYC).", "PBEsol single points on r²SCAN's structures, in the DFT code (12 atoms): 199 s on 16 vCPUs (Intel Xeon).", "LDA search for the perfect crystal's volume, in the DFT code (2 atoms): 3 s on 8 vCPUs (AMD EPYC).", "LDA single points on r²SCAN's structures, in the DFT code (12 atoms): 87 s on 16 vCPUs (AMD EPYC)."]}